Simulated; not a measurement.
{"reaction": "InCl3 + SiCl2 → In(SiCl3)Cl2", "what": "Insertion in the gas: SiCl2 inserts into the In–Cl bond.", "about": "One reaction of two uncharged molecules in the gas. The first is a precursor for atomic layer or chemical vapour deposition, a fragment of one or the product of its earlier exchanges, and the other a co-reactant, etchant, by-product or radical that it may meet. Such reactions run where doses overlap, and are only analogues of those on a surface. The reaction was listed by rule, so the same pair may react faster in another way, and its molecules may never have been made. Each is taken as a monomer, though some, such as BH3 and many of Al's, dimerise. Formulas show which atoms are joined, and no multiple bonds.", "method": {"program": "PySCF 2.15.1, in Gaussian basis sets with density fitting. Elements beyond Kr have scalar-relativistic core potentials, and lighter ones no relativity.", "search": "The learned potential OrbMol-v2 searched each molecule's shapes, conformers and spins. It sought the path from random guesses with the bonds half made, and by drawing the free molecules together, and followed each saddle down on both sides. Isomers of one complex are taken to interconvert freely.", "structures": "The lowest few forms of each molecule and the lowest path's saddles were relaxed in ωB97X-D3(BJ), in def2-TZVP with def2-SVP on C and H. So were that path's intermediates, and the reactants' complex and the deepest one where the potential binds them by over 34 kJ/mol, in one whole spin. That functional also gave the harmonic vibrations (by finite differences), the dipoles, the Mayer bond orders and the Hirshfeld charges, whose free atoms are spherical, spin-restricted Hartree–Fock ones.", "energies": "Single points on those structures in def2-TZVPD, with no counterpoise correction. ωB97M-V is the main method, and each molecule has the spin that is lowest in it. Open shells are unrestricted, and so is a singlet saddle, pair's complex or molecule with a partly filled d shell, where ωB97X-D3(BJ) finds that lower. Those states were tested for stability only in that functional, from which the others start. The d⁰ molecules of Cr, Ru and Os were tested too, unless a doubt says otherwise, but are taken as open shells only where all four functionals prefer that by 8 kJ/mol or more, since exact exchange favours it. Other singlet molecules are restricted and untested. r²SCAN has no exact exchange, and usually puts barriers too low. Spin–orbit coupling is left out, but for the levels of free O, OH and halogen atoms, which are from separate first-order PBE0 runs in our DFT code.", "CCSD(T)": "On restricted Hartree–Fock orbitals with a frozen core, in def2-TZVPP, plus MP2's change on going to def2-QZVPP. It isn't extrapolated to a complete basis. Transition metals' outer s and p shells, and the d shells of Ga to Br and In to I, are correlated in these valence bases with no counterpoise correction, which overbinds their saddles and complexes (by up to 26 kJ/mol, or 39%, in a few tests in MP2).", "thermal_terms": "Ideal gases at 1 bar, of rigid rotors with unscaled harmonic vibrations, each in one conformer. The entropy of modes under about 100 cm⁻¹ is damped by Grimme's formula. All the methods share these terms.", "rates": "Transition-state theory from the free reactants over each saddle, with Eckart's tunnelling. That is in series with their meeting, as hard spheres 5 Å across, and with the products' parting, by detailed balance with such a meeting (or for a single product, with its falling apart at kT/h). They're forward rates, in the limit of high pressure, with any complex in a steady state. An error of 10 kJ/mol changes one eightfold at 300 °C. The shared entropies' error can be tenfold too, and isn't in the spread."}, "known_errors": ["Against measurements on small molecules, ωB97M-V missed three of our five marks. Its reaction enthalpies are off by 7 kJ/mol on average (8%) in 27 cases with no transition metal, which passed, and by 20 (24%) in 14 with one, which missed. Its 16 rates of abstraction are off threefold on average, which passed. Its 12 other rates are off twentyfold, and their changes between like cases by 106%, which missed. The worst are its only two of transition metals: Ti(NMe2)4 with NH3 is ten million times too slow, for no known reason, and Fe(CO)4 with H2, which changes spin, 20,000 times too fast. Its 20 activation energies are off by 7 kJ/mol (42%), which missed. In that order CCSD(T), which lacks that Ti case, is off by 6%, 16%, elevenfold, eightfold and 21%. Four more cases have no calculated rate. Nearly all the rates are of silanes and germanes, and none is of Mo, W, Ru, Rh or Ir, nor of an exchange between centres, a silylation, an addition to an oxo or a transfer of O.", "In 47 random cases with a rate, most of them small, a separate search from other random starts gave one over ten times higher in 1 (2%), by 300,000 times, and over ten times lower in 2.", "DFT refines only the potential's lowest saddle for a stage, unless that fails. "], "molecules": {"InCl3": {"spin": "singlet", "reacting_bonds": ["In–Cl 2.28 Å, order 1.06"], "charges_e": ["In +0.67"], "dipole_D": 0.01, "symmetry_number": 6}, "SiCl2": {"spin": "singlet", "dipole_D": 0.89, "symmetry_number": 2}, "In(SiCl3)Cl2": {"spin": "singlet", "reacting_bonds": ["In–Si 2.52 Å, order 0.89", "Si–Cl 2.03 Å, order 1.21"], "charges_e": ["In +0.52", "Si +0.22"], "dipole_D": 2.19, "symmetry_number": 2}}, "the_parted_bond_in_the_product": "In–Cl 3.72 Å, order 0.04", "reaction_enthalpy_at_298_K_kJ_mol": {"ωB97M-V": -155.4, "PW6B95-D3(BJ)": -163.3, "PBE0-D3(BJ)": -178.1, "r²SCAN-D4": -179.2, "CCSD(T)": -161.2, "range": "23.8 kJ/mol, 14% of their mean size", "signs": "agree"}, "of_which_zero_point_kJ_mol": 6.1, "reaction_entropy_at_298_K_J_mol_K": -160.8, "ωB97M-V_reaction_free_energy_at_1_bar_kJ_mol": {"100 °C": -94.4, "200 °C": -77.1, "300 °C": -59.8, "400 °C": -42.5}, "paths": [{"whole_spin": "singlet", "tries": 64, "path": "The lowest found. A lower one may exist.", "stages": [{"no_barrier": "On the potential the free reactants can fall together into the product with no barrier. ωB97X-D3(BJ) single points at 25 places on that approach, from +0 to -197 kJ/mol over those molecules in their lowest spins, show none over 4 kJ/mol, though one between two of them wouldn't show, and that functional and basis tend to bind more than ωB97M-V does."}], "lowest_complexes_found": [{"what": "the reactants' complex", "enthalpy_over_the_free_reactants_at_298_K_kJ_mol": {"ωB97M-V": -76.8, "PW6B95-D3(BJ)": -77.3, "PBE0-D3(BJ)": -81.5, "r²SCAN-D4": -80.0, "range": "4.7 kJ/mol, 6% of their mean size", "signs": "agree"}, "entropy_at_298_K_J_mol_K": -162.6, "parting": ["In–Cl 2.47 Å, order 0.54"], "forming": ["In–Si 3.43 Å, order 0.00", "Si–Cl 2.36 Å, order 0.67"], "other_bonds_between_the_two": ["In–Cl 2.46 Å, order 0.54"], "charge_on_the_first_reactants_atoms_e": -0.01}]}], "rates": {"no_saddle": "The methods enter only by the reaction's free energy, so their agreement says nothing of the rate's error.", "°C": [100, 200, 300, 400], "log10_rate_constant_cm3_per_molecule_and_s": {"hard spheres": [-9.6, -9.5, -9.5, -9.4]}, "ωB97M-V_log10_chance_per_collision": [0.0, 0.0, 0.0, 0.0], "ωB97M-V_limited_at_300_°C_by": "the reactants' meeting, so this is only a ceiling, and the need to line up can make the real rate far lower"}, "doubts": ["A single product has to lose its energy in collisions, so at a reactor's low pressure the rate can be far lower, or the product may fall apart in another way."], "run_times": ["search over shapes, conformers and spins, with the learned potential OrbMol-v2, 3 runs (3 to 7 atoms): 10 to 14 s each on 4 vCPUs (AMD EPYC).", "ωB97X-D3(BJ) relaxations and vibrations, and single points in four functionals, in PySCF, 2 runs (4 to 7 atoms): 74 to 597 s each on 8 vCPUs (AMD EPYC, Intel Xeon).", "ωB97X-D3(BJ) relaxations and vibrations, and single points in four functionals, in PySCF (3 atoms): 74 s on 4 vCPUs (AMD EPYC).", "search for a reaction's path, with the learned potential OrbMol-v2 (7 atoms): 132 s on 16 vCPUs (AMD EPYC).", "ωB97X-D3(BJ) single points along a path, in PySCF (7 atoms): 307 s on 8 vCPUs (Intel Xeon).", "ωB97X-D3(BJ) relaxation of a complex, its vibrations, and single points in four functionals, in PySCF (7 atoms): 628 s on 8 vCPUs (AMD EPYC).", "CCSD(T) in a triple-zeta basis, and MP2 in that and a quadruple-zeta one, in PySCF (4 atoms): 120 s on 8 vCPUs (AMD EPYC).", "CCSD(T) in a triple-zeta basis, and MP2 in that and a quadruple-zeta one, in PySCF (3 atoms): 32 s on 4 vCPUs (AMD EPYC).", "CCSD(T) in a triple-zeta basis, and MP2 in that and a quadruple-zeta one, in PySCF (7 atoms): 1,056 s on 16 vCPUs (Intel Xeon)."]}